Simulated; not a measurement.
{"formula": "Ac5O4(SeO3)2Cl3", "space_group": "C2/m", "property": "orbital make-up of the electronic states", "method": {"name": "r²SCAN, with Löwdin's projections of the states", "program": "our DFT code", "known_error": "In our tests on 61 crystals, our DFT code and VASP agreed within 0.05 eV on a centre and 1 point on a share nine times in ten, but another choice of orbitals often changes a share by 10 to 60% of itself, and typically moves a centre by 0.1 eV, or by 0.3 for an early metal's d and 0.7 for a metal's p."}, "notes": ["Our DFT code projects the states on free atoms' orbitals, made orthogonal by Löwdin's method, and our own script averages over energy, so counts and shares are approximate.", "A shell's centre is the mean energy of the middle 80% of its filled states, over all its element's atoms, and its marks are the means around their 10% and 90% points. Its count includes its share of the bonds, so a formally empty shell has one too.", "What a shell has below the lowest energy that is counted, as in the 2s bands of N, O and F, is left out, so its count can be short.", "Energies are from the valence-band top, and states are counted down to −12 eV. A shell may have gaps between its marks, so its centre is a mean and needn't be a level. Weight in a distant band can pull a mark far out, and the centre too.", "The shares of the highest filled and the lowest empty state are means over any states that are degenerate with them. Those within 0.3 eV can differ, since a flatter band nearby can outweigh that state.", "The rest of the states lies in shells that aren't named, such as most elements' outer s, or in no orbital, as between the atoms. Most metals' empty p shells aren't projected on, so their neighbours' counts and shares take in part of that weight.", "The d shell of Ac is wide enough to take in part of the neighbours' states, so its weight in the filled states can be too high.", "The f shell of Ac is empty in the free atom, so its count is mixed in from other states, and its weight in the filled states depends much on the projection.", "r²SCAN puts the empty f levels of Ac too low, so their share of the lowest empty states can be too high.", "These states are calculated without spin–orbit coupling, which would split Se 4p.", "The remaining notes are on the crystal's structure and ground state.", "The gap in r²SCAN is typically 20 to 30% too narrow, by our tests."], "caution": "The crystal's structure or ground state is in some doubt; see the notes after the results.", "values": {"filled_shells": {"Ac 6d": {"electrons_per_atom": 1.1, "centre_eV": -2.14, "lower_mark_eV": -4.9, "upper_mark_eV": -0.8}, "Ac 5f": {"electrons_per_atom": 0.4, "centre_eV": -1.6, "lower_mark_eV": -5.1, "upper_mark_eV": -0.3}, "Se 4p": {"electrons_per_atom": 2.1, "centre_eV": -5.41, "lower_mark_eV": -6.4, "upper_mark_eV": -1.8}, "Cl 3p": {"electrons_per_atom": 5.5, "centre_eV": -1.72, "lower_mark_eV": -2.7, "upper_mark_eV": -0.9}, "O 2p": {"electrons_per_atom": 4.7, "centre_eV": -2.18, "lower_mark_eV": -5.6, "upper_mark_eV": -0.5}}, "shares_within_0.3_eV_of_the_valence_band_top_percent": {"O 2p": 85, "Ac 5f": 6, "Ac 6d": 3, "Cl 3p": 2, "the rest": 4}, "shares_within_0.3_eV_of_the_conduction_band_bottom_percent": {"Se 4p": 37, "Ac 6d": 23, "O 2p": 15, "Ac 5f": 6, "Cl 3p": 1, "the rest": 18}, "shares_of_the_highest_filled_state_percent": {"O 2p": 88, "Ac 5f": 5, "Ac 6d": 4, "Cl 3p": 1, "the rest": 2}, "shares_of_the_lowest_empty_state_percent": {"Ac 6d": 45, "Se 4p": 21, "O 2p": 10, "Ac 5f": 7, "the rest": 17}}, "structure": {"cell": {"a": 13.44, "b": 5.83, "c": 9.952, "beta": 99.41}, "sites": [["Ac", "2a", 0, 0, 0], ["Ac", "4i", 0.3044, 0, 0.1174], ["Ac", "4i", 0.3633, 0, 0.7322], ["Se", "4i", 0.0547, 0, 0.6806], ["Cl", "2d", 0, 0.5, 0.5], ["Cl", "4i", 0.2052, 0, 0.3906], ["O", "4i", 0.1794, 0, 0.7389], ["O", "8j", 0.0228, 0.2256, 0.7782], ["O", "8j", 0.1541, 0.256, 0.069]], "relaxed_in": "r²SCAN", "starting_structure": "a guess, made by putting other elements into another crystal's structure, and relaxing or resizing it with learned potentials"}, "ground_state": {"method": "r²SCAN", "program": "our DFT code", "energy_above_hull_meV_per_atom": 18, "magnetic_order": "none"}, "notes_on_the_results": {"notes": ["The remaining notes are on the crystal's structure and ground state.", "The crystal's relaxation moved far from the starting structure."]}, "run_times": {"this_property": ["Our DFT code, r²SCAN single point with density of states (20 atoms, 75 k-points, 726-point k-mesh for the density of states): 46 s on 16 vCPUs (AMD EPYC)."]}}